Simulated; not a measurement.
{"property": "nucleation of a metal on a surface: a small cluster, flat against heaped", "metal": "Fe", "atoms": 2, "substrate": "monolayer 1T-HfS₂", "series": ["Fe clusters on monolayer 1T-HfS₂, by the number of atoms", "Clusters of 2 atoms on monolayer 1T-HfS₂, by the metal", "Clusters of 2 Fe atoms, by the substrate"], "slab": "It's one free-standing layer. Its cell has 48 atoms.", "method": "Plane-wave PAW DFT, with a dipole correction, a 2×2 k-mesh and 0.03 eV of Gaussian smearing, from which the energies are extrapolated to none. r²SCAN+rVV10 (cutoff 510 eV) chose the structures. PBEsol (420 eV) and rev-vdW-DF2 (420 eV) relaxed those again wherever they give a value, with no wider search. Each of these has its own lattice constant. HSE06+D3(BJ) (420 eV) gives single points on r²SCAN+rVV10's structures. In the DFT code each final energy had a search for lower electronic states with collinear spins, which doesn't try every magnetic order. There is no spin–orbit, zero-point or thermal term, and no vibrations were calculated. The free atom is in each method's lowest state, which needn't be the real atom's.", "search": "The learned potentials PET-MAD-S v1.6.0 and PET-OMat-S v1.0.0 (with D3) and a third one relaxed 350 random, grown and altered starts, and any that split or came within 4.3 Å of its periodic image was dropped. r²SCAN+rVV10 at 450 eV on a 1×1 k-mesh shifted off Γ began to relax 18 of their low structures, and went on with 8, of which 3 had the full settings. A potential also chose some of the relaxations' steps, but every structure here ends on DFT's own forces (at most 0.06 eV/Å, or 0.08 in the other relaxed methods).", "definitions": "A cluster is heaped if an atom sits on top of others, or stands over 1.2 Å above one and clearly further from the slab, so an upright one counts. Any other is called flat, and can be tilted, puckered or even three-dimensional. Either may be a saddle. One under which a bond of the slab has parted counts apart, as reacted. Reactions, alloying and defects weren't searched for. But for their difference, the energies are of the lower of flat and heaped, and a positive binding is a gain.", "known_errors": "This method missed our own marks against measurements. In r²SCAN+rVV10, dimers' binding on metals had a median error of 47% (0.09 eV; always guessing the measured median gives 34%), too strong in 6 of 14, with the right sign in 10 of 11 changes over 0.1 eV. Lone atoms' binding, nearly all on metals, had a median error of 26% (0.53 eV; always guessing the measured median gives 15%), too strong in 21 of 26, with the right sign in 48 of 62 changes over 0.1 eV. Whether the flat cluster of six is the lower gave the observed wetting in 50 of 59 pairs, and wrongly said 'wets' in 9 and 'does not wet' in 0, while guessing that metals alone are wetted gets 50. No nitride, silica or passivated face was among these. A search of twice the effort from another seed, on 25 random pairs of this sort, ended over 0.1 eV lower for 8 of 129 structures and as much higher for 1 (by at most 1.2 eV, or 11% of that one's binding against free atoms). It found 6 forms that the first hadn't, and missed 3. With a denser mesh (and a metal one layer thicker) or a wider sheet, the binding per atom of 12 clusters of four against free atoms moved by at most 0.09 eV (2%). Heaped less flat moved by at most 0.11 eV (10% of its mean size), but for one case whose new search missed the lowest heap, by 2.0 eV.", "doubts": ["Some of these results are doubtful; see the notes after them."], "energies_eV": {"heaped less flat, for the whole cluster (positive if flat is lower)": {"r²SCAN+rVV10": 0.98, "PBEsol": 1.49, "rev-vdW-DF2": 1.15, "HSE06+D3(BJ)": 0.75}, "binding per atom, against lone adatoms": {"r²SCAN+rVV10": -0.53, "PBEsol": -0.49, "rev-vdW-DF2": -0.45, "HSE06+D3(BJ)": -0.4}, "binding of the last atom, against a lone adatom": {"r²SCAN+rVV10": -1.06, "PBEsol": -0.97, "rev-vdW-DF2": -0.89, "HSE06+D3(BJ)": -0.81}, "energy per atom over the bulk metal": {"r²SCAN+rVV10": 1.8, "PBEsol": 1.47, "rev-vdW-DF2": 1.59}, "binding per atom, against free atoms": {"r²SCAN+rVV10": 3.08, "PBEsol": 4.19, "rev-vdW-DF2": 3.44, "HSE06+D3(BJ)": 2.23}}, "agreement_on_the_sign": {"heaped less flat, for the whole cluster (positive if flat is lower)": "all 4 methods agree", "binding per atom, against lone adatoms": "all 4 methods agree"}, "reacted_over_the_lowest_intact_in_r²SCAN+rVV10_eV": -0.29, "structures_in_r²SCAN+rVV10": {"surface_cell_ang": [[14.53, 0.0], [7.27, 12.59]], "flat": {"shape": "a line", "raised_atoms": 0, "distances_between_neighbours_ang": [2.3], "each_atom's_nearest_in_the_slab_ang": ["S 2.19, S 2.26, S 2.26", "S 2.29, S 2.34, S 2.34, Hf 2.60"], "heights_over_the_clean_slab's_highest_atom_but_H_ang": [0.53, 0.99], "largest_move_of_a_slab_atom_but_H_ang": 0.18, "bader_charge_e": 1.02, "atoms'_Hirshfeld_moments_muB": [2.2, 2.8], "moment_of_the_cell_muB": 4.1, "work_function_eV": 4.67, "binding_within_the_cluster_lifted_off_and_frozen_eV": 1.79, "binding_of_that_frozen_cluster_to_the_slab_eV": 4.38, "distance_to_its_periodic_image_ang": 12.6, "atoms_from_its_middle_ang": ["Fe 0.98 -0.56 -0.23", "Fe -0.98 0.56 0.23"], "nearest_slab_atoms_ang": ["S 2.83 -1.64 -0.69", "S 0.89 1.65 -0.66", "S -0.98 -1.60 -0.67", "S -2.77 1.60 -0.74", "Hf -0.84 0.49 -2.37", "Hf 2.72 0.49 -2.18", "Hf 0.93 -2.61 -2.18"]}, "heaped": {"shape": "a line", "raised_atoms": 1, "distances_between_neighbours_ang": [2.34], "each_atom's_nearest_in_the_slab_ang": ["S 2.37", "S 2.22, S 2.22, S 2.27"], "heights_over_the_clean_slab's_highest_atom_but_H_ang": [2.32, 0.59], "largest_move_of_a_slab_atom_but_H_ang": 0.13, "bader_charge_e": 0.78, "atoms'_Hirshfeld_moments_muB": [4.0, 2.3], "moment_of_the_cell_muB": 6.0, "highest_filled_and_lowest_empty_level_on_the_mesh_from_the_vacuum_eV": [-5.12, -4.69], "binding_within_the_cluster_lifted_off_and_frozen_eV": 1.77, "binding_of_that_frozen_cluster_to_the_slab_eV": 3.41, "distance_to_its_periodic_image_ang": 13.3, "atoms_from_its_middle_ang": ["Fe -0.70 -0.37 0.87", "Fe 0.70 0.37 -0.87"], "nearest_slab_atoms_ang": ["S 0.71 2.52 -1.40", "S 2.57 -0.70 -1.40", "S -1.21 -0.74 -1.41", "Hf -1.07 1.41 -2.87", "Hf 0.72 -1.69 -2.87", "Hf 2.50 1.41 -2.90"]}, "reacted": {"shape": "a line", "distances_between_neighbours_ang": [2.85], "each_atom's_nearest_in_the_slab_ang": ["S 2.24, S 2.27, S 2.39", "S 2.24, S 2.27, S 2.40"], "heights_over_the_clean_slab's_highest_atom_but_H_ang": [-0.13, -0.13], "slab_bonds_parted": {"Hf–S": 1}, "largest_move_of_a_slab_atom_but_H_ang": 0.72, "bader_charge_e": 0.97, "atoms'_Hirshfeld_moments_muB": [2.5, 2.5], "moment_of_the_cell_muB": 4.0, "highest_filled_and_lowest_empty_level_on_the_mesh_from_the_vacuum_eV": [-5.04, -4.98], "distance_to_its_periodic_image_ang": 11.7, "atoms_from_its_middle_ang": ["Fe -0.71 -1.24 0.00", "Fe 0.71 1.24 0.00"], "nearest_slab_atoms_ang": ["S -1.42 0.82 0.56", "S 1.06 -2.65 0.06", "S 2.83 0.41 0.06", "S -2.68 -2.59 0.20", "S 0.91 3.62 0.21", "S 0.83 1.59 -2.56", "S -0.95 -1.51 -2.57", "Hf 1.22 -0.70 -1.67", "Hf -1.10 2.71 -1.24", "Hf -2.89 -0.40 -1.24", "Hf -0.89 -3.72 -1.31", "Hf 2.78 2.63 -1.31"]}}, "states_in_HSE06+D3(BJ)": {"flat": {"moment_of_the_cell_muB": 4.0, "highest_filled_and_lowest_empty_level_on_the_mesh_from_the_vacuum_eV": [-4.73, -4.43]}, "heaped": {"moment_of_the_cell_muB": 6.0, "highest_filled_and_lowest_empty_level_on_the_mesh_from_the_vacuum_eV": [-5.14, -4.43]}, "clean slab": {"band_edges_from_the_vacuum_on_a_3x3_mesh_through_Gamma_eV": [-7.02, -4.89]}, "D3's_part_of_heaped_less_flat_which_can_jump_with_coordination_eV": 0.13}, "lone_adatom": {"binding_against_the_free_atom_eV": {"r²SCAN+rVV10": 3.61, "PBEsol": 4.67, "rev-vdW-DF2": 3.88, "HSE06+D3(BJ)": 2.63}, "in_r²SCAN+rVV10": {"each_atom's_nearest_in_the_slab_ang": ["S 2.22, S 2.22, S 2.22"], "heights_over_the_clean_slab's_highest_atom_but_H_ang": [0.52], "largest_move_of_a_slab_atom_but_H_ang": 0.1, "bader_charge_e": 0.56, "atoms'_Hirshfeld_moments_muB": [2.5], "moment_of_the_cell_muB": 2.0, "highest_filled_and_lowest_empty_level_on_the_mesh_from_the_vacuum_eV": [-5.71, -4.84]}}, "free_atom's_unpaired_electrons": {"r²SCAN+rVV10": 4.0, "PBEsol": 4.0, "rev-vdW-DF2": 4.0, "HSE06+D3(BJ)": 4.0}, "bulk_metal_cohesive_energy_eV": {"r²SCAN+rVV10": 4.88, "PBEsol": 5.66, "rev-vdW-DF2": 5.03}, "clean_slab_in_r²SCAN+rVV10": {"band_edges_from_the_vacuum_on_a_3x3_mesh_through_Gamma_eV": [-6.71, -5.08]}, "notes_on_the_results": {"doubts": ["With 2 Fe a reacted structure lies lower in r²SCAN+rVV10, so the intact ones that the energies use are only metastable."]}, "run_times": ["relaxations with a learned potential, and not DFT, 6 runs (49 to 50 atoms): 1 to 10 s each on one shared H100.", "search for a cluster's structures on the learned potential PET-MAD-S v1.6.0, 2 runs (49 to 50 atoms): 63 to 232 s each on 8 vCPUs (AMD EPYC, Intel Xeon).", "search for a cluster's structures on the learned potential PET-OMat-S v1.0.0, 2 runs (49 to 50 atoms): 61 to 161 s each on 8 vCPUs (AMD EPYC, Intel Xeon).", "r²SCAN+rVV10 points of a first look at a cluster, in the DFT code, 6 runs (49 to 50 atoms): 12 to 13 s each on one H100.", "r²SCAN+rVV10 points of a first look at a cluster (first steps chosen on PET-MAD-S v1.6.0, corrected to them), in the DFT code, 9 runs (49 to 50 atoms): 19 to 27 s each on one H100.", "r²SCAN+rVV10 points of a first look at a cluster (first steps chosen on PET-OMat-S v1.0.0, corrected to them), in the DFT code, 10 runs (49 to 50 atoms): 17 to 20 s each on one H100.", "r²SCAN+rVV10 points that relax a cluster (first steps chosen on PET-OMat-S v1.0.0, corrected to them), in the DFT code, 4 runs (50 atoms): 14 to 31 s each on one H100.", "r²SCAN+rVV10 points that relax a cluster (first steps chosen on PET-MAD-S v1.6.0, corrected to them), in the DFT code, 4 runs (49 to 50 atoms): 15 to 44 s each on one H100.", "r²SCAN+rVV10 points that relax a cluster, in the DFT code (50 atoms): 9 s on one H100.", "r²SCAN+rVV10 points that relax a cluster, with the search for lower states (first steps chosen on PET-OMat-S v1.0.0, corrected to them), in the DFT code, 3 runs (50 atoms): 31 to 43 s each on one H100.", "PBEsol points that relax a cluster, with the search for lower states (first steps chosen on PET-OMat-S v1.0.0, corrected to them), in the DFT code, 2 runs (50 atoms): 29 to 31 s each on one H100.", "rev-vdW-DF2 points that relax a cluster, with the search for lower states (first steps chosen on PET-OMat-S v1.0.0, corrected to them), in the DFT code, 2 runs (50 atoms): 30 to 52 s each on one H100.", "HSE06+D3(BJ) single point of a cluster on its slab, with the search for lower states, in the DFT code, 3 runs (49 to 50 atoms): 43 to 118 s each on one H100.", "r²SCAN+rVV10 single points of a cluster lifted off its slab, with the search for lower states, in the DFT code, 2 runs (2 atoms): 16 s each on one H100.", "r²SCAN+rVV10 scan of a sheet's lattice constant in the DFT code (3 atoms): 15 s on 8 vCPUs (AMD EPYC).", "r²SCAN+rVV10 relaxation of a clean slab (48 atoms): 117 s on 16 vCPUs (AMD EPYC).", "test of whether clusters break a slab's bonds, on the learned potential PET-MAD-S v1.6.0 (52 atoms): 77 s on 4 vCPUs (AMD EPYC).", "test of whether clusters break a slab's bonds, on the learned potential PET-OMat-S v1.0.0 (52 atoms): 91 s on 4 vCPUs (AMD EPYC).", "drawing of a cluster's random starts, 14 runs (49 to 54 atoms): 2 to 5 s each on 4 vCPUs (AMD EPYC, Intel Xeon).", "r²SCAN+rVV10 points that relax a cluster, with the search for lower states (first steps chosen on PET-MAD-S v1.6.0, corrected to them), in the DFT code (49 atoms): 33 s on one H100.", "PBEsol scan of a sheet's lattice constant in the DFT code (3 atoms): 12 s on 8 vCPUs (AMD EPYC).", "PBEsol relaxation of a clean slab, 2 runs (48 atoms): 10 to 64 s each on 16 vCPUs (AMD EPYC).", "PBEsol points that relax a cluster, with the search for lower states (first steps chosen on PET-MAD-S v1.6.0, corrected to them), in the DFT code (49 atoms): 22 s on one H100.", "rev-vdW-DF2 scan of a sheet's lattice constant in the DFT code (3 atoms): 22 s on 8 vCPUs (AMD EPYC).", "rev-vdW-DF2 relaxation of a clean slab, 2 runs (48 atoms): 16 to 144 s each on 16 vCPUs (AMD EPYC).", "rev-vdW-DF2 points that relax a cluster, with the search for lower states (first steps chosen on PET-MAD-S v1.6.0, corrected to them), in the DFT code (49 atoms): 25 s on one H100.", "r²SCAN+rVV10 single point of a clean slab, with the search for lower states, in the DFT code (48 atoms): 183 s on 16 vCPUs (AMD EPYC).", "r²SCAN+rVV10 states of a free atom in the DFT code (1 atoms): 74 s on 8 vCPUs (AMD EPYC).", "r²SCAN+rVV10 relaxation of a bulk metal in the DFT code (1 atoms): 10 s on 8 vCPUs (AMD EPYC).", "r²SCAN+rVV10 single point of a clean slab, for its band edges, in the DFT code (48 atoms): 10 s on one H200.", "PBEsol single point of a clean slab, with the search for lower states, in the DFT code (48 atoms): 49 s on 16 vCPUs (AMD EPYC).", "PBEsol states of a free atom in the DFT code (1 atoms): 20 s on 8 vCPUs (AMD EPYC).", "PBEsol relaxation of a bulk metal in the DFT code (1 atoms): 8 s on 8 vCPUs (AMD EPYC).", "rev-vdW-DF2 single point of a clean slab, with the search for lower states, in the DFT code (48 atoms): 61 s on 16 vCPUs (AMD EPYC).", "rev-vdW-DF2 states of a free atom in the DFT code (1 atoms): 234 s on 8 vCPUs (AMD EPYC).", "rev-vdW-DF2 relaxation of a bulk metal in the DFT code (1 atoms): 9 s on 8 vCPUs (AMD EPYC).", "HSE06+D3(BJ) single point of a clean slab, with the search for lower states, in the DFT code (48 atoms): 37 s on one H200.", "HSE06+D3(BJ) states of a free atom in the DFT code (1 atoms): 105 s on 8 vCPUs (AMD EPYC 9755).", "HSE06+D3(BJ) single point of a clean slab, for its band edges, in the DFT code (48 atoms): 12 s on one H200."]}